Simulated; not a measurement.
{"formula": "Rb3LuSi2O7", "space_group": "P6_3/mmc", "property": "effective masses", "method": {"name": "r²SCAN without spin–orbit coupling or phonons, as the bare bands' conductivity masses, averaged over each edge's carriers at 300 K", "program": "The DFT code and BoltzTraP2 26.3.1", "known_error": "We have no test on bands as narrow as its holes', whose masses depend strongly on the functional, and whose real carriers often hop as small polarons, while in our tests the electrons' masses of 12 semiconductors were 8% off HSE06's."}, "notes": ["A carrier's mass is the harmonic mean over directions.", "The distance to the next band is the least at one k-point, among the states within 0.1 eV of the edge.", "r²SCAN puts lutetium's filled 4f level too high, so it may form the valence top here or mix into it, where a real crystal's doesn't.", "Values are capped at 50 mₑ. A heavier mass is only rough, and the interpolation's noise can make it far too light.", "The remaining notes are on the crystal's structure and ground state.", "The gap in r²SCAN is typically 20 to 30% too narrow, by our tests."], "values": {"electron_mass_mₑ": 0.55, "electron_masses_by_direction_mₑ": {"in the ab plane": 0.59, "along c": 0.48}, "electron_density_of_states_mass_mₑ": 0.54, "effective_density_of_conduction_states_at_300_K_per_cm3": 1e+19, "conduction_bottom_at": "Γ", "distance_to_the_next_conduction_band_eV": 0.55, "hole_mass_mₑ": 3.1, "hole_masses_by_direction_mₑ": {"in the ab plane": 2.1, "along c": "over 50"}, "hole_density_of_states_mass_mₑ": 4.6, "effective_density_of_valence_states_at_300_K_per_cm3": 2.5e+20, "valence_top_at": "Γ", "distance_to_the_next_valence_band_eV": 0.0}, "structure": {"cell": {"a": 5.817, "c": 13.964}, "sites": [["Rb", "2b", 0, 0, 0.25], ["Rb", "4f", "1/3", "2/3", 0.6001], ["Lu", "2a", 0, 0, 0], ["Si", "4f", "1/3", "2/3", 0.1302], ["O", "2c", "1/3", "2/3", 0.25], ["O", "12k", 0.1801, 0.3602, 0.0935]], "relaxed_in": "r²SCAN", "starting_structure": "a guess, made by putting other elements into another crystal's structure, and relaxing or resizing it with learned potentials"}, "ground_state": {"method": "r²SCAN", "program": "dft", "energy_above_hull_meV_per_atom": 0, "magnetic_order": "none"}, "notes_on_the_results": {"notes": ["Holes, whose edge lies at Γ: 2.09 mₑ in the ab plane and 190 along c, with a harmonic mean of 3.12. Their density-of-states mass, with all bands and valleys, is 4.61 mₑ. At the edge's own wavevector, the next band lies 0.01 eV lower. Among the states within 0.1 eV of the edge, that vertical distance falls to zero."]}, "run_times": {"this_property": ["r²SCAN single point with band energies (26 atoms, 32 k-points, bands at 16 k-points): 15 s on 4 vCPUs (AMD EPYC).", "r²SCAN single point with band energies, 5 runs (26 atoms, 32 k-points): from 14 s (bands at 49 k-points) to 55 s (bands at 320 k-points) on 16 vCPUs (Intel Xeon), summing to 2.6 min.", "BoltzTraP2, band interpolation and Boltzmann transport (26 atoms, 10 bands, 106 irreducible k-points): 11 s on 4 vCPUs (Intel Xeon).", "Together these used 43 vCPU-minutes."]}}